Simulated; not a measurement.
{"series": "The size of Al on a site of Ge in crystals with a gap, at the charge -1", "what_changes": "the host", "about": "These values are gathered from the members' own records, and the series may have further members that aren't given here. A pair of members is compared in the methods that have both. The methods disagree on it if two put it in opposite orders, each by more than any stated margin, and it's otherwise too close to tell if one is within that margin. Signs are counted likewise. A percentage is null where the mean size is within the margin. Agreement between methods doesn't show that they're right.", "quantities": [{"quantity": "the relaxation volume with the Fermi level tied to the valence band's edge, in Å³", "methods_and_checks": ["Plane-wave PAW DFT, from supercells' stresses, with each method on its own lattice. Against measurements, and as a share of their mean size, HSE06 missed the volumes of 12 dopants in Si, Ge, GaAs and diamond by 20% on average, the pressure shifts of 16 levels in Si, Ge, GaAs and InP by 19%, and the traceless dipoles of 6 defects in Si and diamond by 26%, with every clear sign right. Most of those levels' shifts are largely the band's own. No other host was checked, and so no oxide or nitride."], "members": [{"member": "germanium", "note": "This volume may depend on the supercell."}, {"member": "quartz-type GeO2", "HSE06": 4.8, "DD-r²SCAN": 3.8, "r²SCAN": 3.4, "HSEsol": 3.8}, {"member": "rutile GeO2", "HSE06": -0.1, "DD-r²SCAN": 0.1, "r²SCAN": -0.1, "HSEsol": 0.0}]}]}